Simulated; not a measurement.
{"property": "segregation of a dopant, solute or vacancy to a planar fault", "host": "GaN", "host_structure": "wurtzite", "fault": "inversion domain boundary of the type IDB* on (1 0 -1 0)", "guest": "P on a site of N, neutral", "series": ["Guests on sites of N at the inversion domain boundary of the type IDB* on (1 0 -1 0) in wurtzite GaN"], "definition": "A segregation energy is that of the cell with the guest at a site, less that with it at the reference, 7.4 Å from the fault's middle. A negative one means that the fault binds the guest. The two elements change places across the boundary, and one side is shifted by c/2, so that as built no like atoms bond. The record is for this charge alone, which needn't be the stable one.", "method": "r²SCAN, with plane waves and PAW, in a fixed periodic cell of 288 sites, in which the faults lie 17 Å apart and the guest 9.6 Å from its images. The learned potential PET-MAD, which knows no charge, relaxed 24 starts, with the guest or its neighbours pushed off each site. r²SCAN relaxed every atom, from each ideal site, shaken and without symmetry. The plane waves faded out smoothly about a cutoff of 510 eV, with Gaussian smearing of 0.01 eV, and energies are taken to zero width. The k-mesh was 2×2×1, shifted off Γ. The DFT code's search for lower electronic states ran on each final structure, and included magnetic ones. HSE06 and PBEsol repeated the main sites as single points on r²SCAN's structures, at 480 and 480 eV. The structures were scaled by 1.000 for PBEsol, which brings the pure host to that functional's own volume. There is no spin–orbit coupling, and no vibration or temperature. Neighbours are listed out to 2.37 Å, or to 1.22 times the nearest one's distance if that is more.", "known_errors": "No segregation energy has been checked against a measurement. Wider or longer cells moved ten guests' energies by 0.003 eV (3%) on average, and at most by 0.019. A search with about three times the starts, and harder shakes, changed one of 32 cases drawn at random by over 0.01 eV: an interstitial H, by 0.08. None of those guests had a lone pair.", "segregation_energy_on_the_site_nearest_the_fault's_middle_eV": {"r2SCAN": 0.187, "HSE06": 0.205, "PBEsol": 0.164}, "agreement": "The methods agree on the sign. They span 0.041, or 22% of their mean size.", "lowest_site_near_the_fault": {"height_ang": -3.7, "segregation_energy_eV": {"r2SCAN": -0.017, "HSE06": -0.018, "PBEsol": -0.016}}, "sites": [{"height_ang": -0.97, "segregation_energy_eV": {"r2SCAN": 0.187, "HSE06": 0.205, "PBEsol": 0.164}, "r2SCAN": {"without_the_guest": {"neighbours_ang": "2 Ga at 1.925, 1 Ga at 1.948, 1 Ga at 1.982", "bader_charge_e": -1.68}, "neighbours_ang": "2 Ga at 2.181, 1 Ga at 2.203, 1 Ga at 2.263", "move_off_the_site_ang": 0.14, "bader_charge_e": -1.16, "gap_on_a_mesh_that_misses_the_band_edges_eV": 3.12}}, {"height_ang": -1.87, "segregation_energy_eV": {"r2SCAN": 0.105, "HSE06": 0.114, "PBEsol": 0.109}, "r2SCAN": {"without_the_guest": {"neighbours_ang": "2 Ga at 1.928, 1 Ga at 1.945, 1 Ga at 1.953", "bader_charge_e": -1.67}, "neighbours_ang": "2 Ga at 2.181, 1 Ga at 2.202, 1 Ga at 2.213", "move_off_the_site_ang": 0.04, "bader_charge_e": -1.1, "gap_on_a_mesh_that_misses_the_band_edges_eV": 3.19}}, {"height_ang": -3.7, "segregation_energy_eV": {"r2SCAN": -0.017, "HSE06": -0.018, "PBEsol": -0.016}, "r2SCAN": {"without_the_guest": {"neighbours_ang": "2 Ga at 1.944, 1 Ga at 1.950, 1 Ga at 1.955", "bader_charge_e": -1.67}, "neighbours_ang": "2 Ga at 2.196, 2 Ga at 2.212", "move_off_the_site_ang": 0.03, "bader_charge_e": -1.12, "gap_on_a_mesh_that_misses_the_band_edges_eV": 3.2}}, {"height_ang": -4.62, "segregation_energy_eV": {"r2SCAN": 0.003}, "r2SCAN": {"without_the_guest": {"neighbours_ang": "3 Ga at 1.945, 1 Ga at 1.955", "bader_charge_e": -1.67}, "neighbours_ang": "2 Ga at 2.195, 1 Ga at 2.204, 1 Ga at 2.211", "move_off_the_site_ang": 0.03, "bader_charge_e": -1.11, "gap_on_a_mesh_that_misses_the_band_edges_eV": 3.23}}, {"height_ang": -6.46, "segregation_energy_eV": {"r2SCAN": -0.002}, "r2SCAN": {"without_the_guest": {"neighbours_ang": "3 Ga at 1.946, 1 Ga at 1.953", "bader_charge_e": -1.67}, "neighbours_ang": "2 Ga at 2.196, 1 Ga at 2.205, 1 Ga at 2.211", "move_off_the_site_ang": 0.02, "bader_charge_e": -1.11, "gap_on_a_mesh_that_misses_the_band_edges_eV": 3.21}}, {"height_ang": -7.37, "role": "the reference", "stands_at_eV": 0.0, "r2SCAN": {"without_the_guest": {"neighbours_ang": "3 Ga at 1.945, 1 Ga at 1.954", "bader_charge_e": -1.67}, "neighbours_ang": "2 Ga at 2.196, 1 Ga at 2.204, 1 Ga at 2.211", "move_off_the_site_ang": 0.03, "bader_charge_e": -1.11, "gap_on_a_mesh_that_misses_the_band_edges_eV": 3.22}}], "relaxation_volume_at_the_reference_from_the_cell's_pressure_r2SCAN_ang3": 14.5, "clean_fault_r2SCAN": {"energy_mJ_per_m2": 323, "expansion_along_the_normal_ang": 0.044, "volume_for_each_site_ang3": 11.41}, "perfect_crystal_r2SCAN": {"space_group": "P6_3mc (186)", "unstrained_cell_to_which_the_indices_refer": {"a_ang": 3.184, "b_ang": 3.184, "c_ang": 5.184, "alpha": 90.0, "beta": 90.0, "gamma": 120.0}, "bulk_modulus_at_fixed_shape_and_sites_GPa": 197, "unstrained_gap_eV": 2.37}, "structures_r2SCAN": {"about": "The atoms are those nearest the guest, in Å from it, with z along the fault's normal.", "cell_ang": [[9.551, 0.0, 0.0], [0.0, 10.369, 0.0], [0.0, 0.0, 33.174]], "at_a_height_of_-0.97_ang": ["P 0.000 0.000 0.000", "Ga -1.807 -0.602 -1.061", "Ga 1.807 -0.602 -1.061", "Ga 0.000 0.296 2.183", "Ga 0.000 2.263 0.001", "N 0.000 2.270 1.980", "Ga 0.000 -3.026 -0.070", "N -1.644 -2.531 -0.996", "N 1.644 -2.531 -0.996", "N 3.234 0.136 -0.035", "N -3.234 0.136 -0.035", "N -1.633 0.123 -2.846", "N 1.633 0.123 -2.846", "N -1.608 2.786 -0.941", "N 1.608 2.786 -0.941", "N -1.631 -0.403 2.903", "N 1.631 -0.403 2.903", "N 0.000 -2.980 1.892"], "at_the_reference": ["P 0.000 0.000 0.000", "Ga 1.776 -0.744 1.056", "Ga -1.776 -0.744 1.056", "Ga 0.000 -0.744 -2.074", "Ga 0.000 2.211 0.012", "Ga 0.000 -3.208 0.011", "N 3.231 -0.017 0.015", "N -3.231 -0.017 0.015", "N 0.000 2.654 -1.878", "N 1.629 2.656 0.960", "N -1.629 2.656 0.960", "N 1.626 -0.021 -2.835", "N -1.625 -0.021 -2.835", "N 0.000 -2.677 -1.884", "N 1.631 -2.677 0.965", "N -1.631 -2.677 0.965", "N 1.634 -0.019 2.847", "N -1.634 -0.019 2.847"]}, "run_times": ["r²SCAN relaxation of the perfect crystal, in the DFT code (4 atoms): 12 s on 8 vCPUs (AMD EPYC).", "a search of a boundary's structures on the learned potential PET-MAD (48 atoms): 48 s on 16 vCPUs (AMD EPYC).", "r²SCAN relaxation of a fault, with single points of it and of the perfect crystal, in the DFT code (48 atoms): 442 s on 16 vCPUs (AMD EPYC).", "a search of a guest's sites and forms on the learned potential PET-MAD (288 atoms): 423 s on 16 vCPUs (AMD EPYC).", "r²SCAN runs of the wide cell without a guest, in the DFT code, 2 runs (288 atoms): 32 to 311 s each on 16 vCPUs (AMD EPYC, Intel Xeon).", "r²SCAN relaxation and single point of a guest at one site, in the DFT code, 6 runs (288 atoms): 761 to 1,023 s each on 16 vCPUs (AMD EPYC, Intel Xeon).", "HSE06 single points on r²SCAN's structures, in the DFT code (288 atoms): 8,312 s on 32 vCPUs (AMD EPYC 9755).", "PBEsol search for the perfect crystal's volume, in the DFT code (4 atoms): 4 s on 8 vCPUs (AMD EPYC).", "PBEsol single points on r²SCAN's structures, in the DFT code, 4 runs (288 atoms): 241 to 356 s each on 16 vCPUs (AMD EPYC, Intel Xeon)."]}